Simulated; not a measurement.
{"formula": "Ca(AsF6)F", "space_group": "P-1", "property": "infrared spectrum", "method": {"name": "r²SCAN, from the harmonic vibrations at Γ and the Born charges", "program": "dft", "known_error": "In our tests of r²SCAN on 200 measured infrared and Raman lines of 41 crystals, half of the frequencies were within 1.6% and nine in ten within 7%, soft ones worst, but no intensity was compared with a measurement."}, "notes": ["By symmetry, the optical modes are 27Ag, seen in Raman spectra alone; and 24Au, seen in infrared spectra alone.", "Only a few kinds of bond are examined in naming a mode's motion, so it may also stretch others.", "The lines are at their harmonic, transverse frequencies. Stability away from Γ wasn't calculated. Intensities are areas, averaged over directions and for a mole of the formula as it's written. A relative one has the largest as 100, and is null where symmetry forbids the line. Only the main shares of the kinetic energy are given.", "The remaining notes are on the crystal's structure and ground state.", "The gap of a halide in r²SCAN is typically 25 to 35% too narrow, by our tests."], "caution": "Some of these results are doubtful; see the notes after them.", "structure": {"cell": {"a": 4.507, "b": 7.399, "c": 7.159, "alpha": 75.01, "beta": 85.72, "gamma": 78.1}, "sites": [["Ca", "2i", 0.2203, 0.1572, 0.3344], ["As", "2i", 0.3224, 0.3141, 0.8113], ["F", "2i", 0.057, 0.1927, 0.9435], ["F", "2i", 0.0772, 0.5324, 0.8036], ["F", "2i", 0.1729, 0.3059, 0.5955], ["F", "2i", 0.2663, 0.9025, 0.593], ["F", "2i", 0.4119, 0.5635, 0.3111], ["F", "2i", 0.4314, 0.9023, 0.1898], ["F", "2i", 0.4622, 0.3114, 0.0337]], "relaxed_in": "r²SCAN", "starting_structure": "a guess, made by putting other elements into another crystal's structure, and relaxing or resizing it with learned potentials"}, "values": {"infrared_active_lines": 24, "strongest_line_cm-1": 655, "its_intensity_km_per_mol": 370, "total_intensity_km_per_mol": 2162, "highest_polar_longitudinal_frequency_cm-1": 784, "lines": [{"frequency_cm-1": 67, "symmetry": "Ag", "relative_intensity": null, "raman_active": true, "kinetic_energy": "F 60%, As 40%", "motion": "shifts AsF₆ groups"}, {"frequency_cm-1": 77, "symmetry": "Au", "relative_intensity": 6, "raman_active": false, "kinetic_energy": "Ca 53%, F 38%"}, {"frequency_cm-1": 89, "symmetry": "Au", "relative_intensity": 4, "raman_active": false, "kinetic_energy": "F 86%", "motion": "turns AsF₆ groups"}, {"frequency_cm-1": 94, "symmetry": "Ag", "relative_intensity": null, "raman_active": true, "kinetic_energy": "F 71%, As 24%"}, {"frequency_cm-1": 98, "symmetry": "Ag", "relative_intensity": null, "raman_active": true, "kinetic_energy": "F 78%, As 21%"}, {"frequency_cm-1": 98, "symmetry": "Au", "relative_intensity": 0, "raman_active": false, "kinetic_energy": "F 98%", "motion": "turns AsF₆ groups"}, {"frequency_cm-1": 111, "symmetry": "Ag", "relative_intensity": null, "raman_active": true, "kinetic_energy": "F 70%, Ca 21%", "motion": "turns AsF₆ groups"}, {"frequency_cm-1": 118, "symmetry": "Ag", "relative_intensity": null, "raman_active": true, "kinetic_energy": "F 77%"}, {"frequency_cm-1": 135, "symmetry": "Au", "relative_intensity": 2, "raman_active": false, "kinetic_energy": "F 95%", "motion": "turns AsF₆ groups"}, {"frequency_cm-1": 142, "symmetry": "Ag", "relative_intensity": null, "raman_active": true, "kinetic_energy": "F 63%, Ca 27%"}, {"frequency_cm-1": 148, "symmetry": "Au", "relative_intensity": 14, "raman_active": false, "kinetic_energy": "F 55%, Ca 40%"}, {"frequency_cm-1": 158, "symmetry": "Ag", "relative_intensity": null, "raman_active": true, "kinetic_energy": "F 72%, Ca 27%"}, {"frequency_cm-1": 159, "symmetry": "Au", "relative_intensity": 5, "raman_active": false, "kinetic_energy": "F 69%, Ca 24%"}, {"frequency_cm-1": 162, "symmetry": "Ag", "relative_intensity": null, "raman_active": true, "kinetic_energy": "F 67%, Ca 29%"}, {"frequency_cm-1": 189, "symmetry": "Ag", "relative_intensity": null, "raman_active": true, "kinetic_energy": "Ca 67%, F 32%"}, {"frequency_cm-1": 216, "symmetry": "Au", "relative_intensity": 73, "raman_active": false, "kinetic_energy": "F 54%, Ca 45%"}, {"frequency_cm-1": 236, "symmetry": "Ag", "relative_intensity": null, "raman_active": true, "kinetic_energy": "Ca 67%, F 32%"}, {"frequency_cm-1": 247, "symmetry": "Au", "relative_intensity": 8, "raman_active": false, "kinetic_energy": "F 96%", "motion": "bends AsF₆ groups"}, {"frequency_cm-1": 252, "symmetry": "Au", "relative_intensity": 15, "raman_active": false, "kinetic_energy": "F 91%", "motion": "bends AsF₆ groups"}, {"frequency_cm-1": 255, "symmetry": "Ag", "relative_intensity": null, "raman_active": true, "kinetic_energy": "F 97%", "motion": "bends AsF₆ groups"}, {"frequency_cm-1": 257, "symmetry": "Au", "relative_intensity": 35, "raman_active": false, "kinetic_energy": "F 85%"}, {"frequency_cm-1": 257, "symmetry": "Ag", "relative_intensity": null, "raman_active": true, "kinetic_energy": "F 98%", "motion": "bends AsF₆ groups"}, {"frequency_cm-1": 266, "symmetry": "Au", "relative_intensity": 15, "raman_active": false, "kinetic_energy": "F 91%", "motion": "bends AsF₆ groups"}, {"frequency_cm-1": 272, "symmetry": "Ag", "relative_intensity": null, "raman_active": true, "kinetic_energy": "F 92%", "motion": "bends AsF₆ groups"}, {"frequency_cm-1": 300, "symmetry": "Ag", "relative_intensity": null, "raman_active": true, "kinetic_energy": "F 85%"}, {"frequency_cm-1": 316, "symmetry": "Ag", "relative_intensity": null, "raman_active": true, "kinetic_energy": "F 94%"}, {"frequency_cm-1": 318, "symmetry": "Au", "relative_intensity": 77, "raman_active": false, "kinetic_energy": "F 72%, Ca 23%"}, {"frequency_cm-1": 353, "symmetry": "Au", "relative_intensity": 0, "raman_active": false, "kinetic_energy": "F 97%", "motion": "bends AsF₆ groups"}, {"frequency_cm-1": 355, "symmetry": "Au", "relative_intensity": 6, "raman_active": false, "kinetic_energy": "F 91%", "motion": "bends AsF₆ groups"}, {"frequency_cm-1": 356, "symmetry": "Ag", "relative_intensity": null, "raman_active": true, "kinetic_energy": "F 95%", "motion": "bends AsF₆ groups"}, {"frequency_cm-1": 368, "symmetry": "Ag", "relative_intensity": null, "raman_active": true, "kinetic_energy": "F 95%", "motion": "bends AsF₆ groups"}, {"frequency_cm-1": 369, "symmetry": "Au", "relative_intensity": 25, "raman_active": false, "kinetic_energy": "F 77%, As 23%", "motion": "bends AsF₆ groups"}, {"frequency_cm-1": 377, "symmetry": "Ag", "relative_intensity": null, "raman_active": true, "kinetic_energy": "F 87%", "motion": "bends AsF₆ groups"}, {"frequency_cm-1": 380, "symmetry": "Au", "relative_intensity": 12, "raman_active": false, "kinetic_energy": "F 77%, As 20%", "motion": "bends AsF₆ groups"}, {"frequency_cm-1": 392, "symmetry": "Au", "relative_intensity": 9, "raman_active": false, "kinetic_energy": "F 66%, As 29%", "motion": "bends AsF₆ groups"}, {"frequency_cm-1": 393, "symmetry": "Ag", "relative_intensity": null, "raman_active": true, "kinetic_energy": "F 88%", "motion": "bends AsF₆ groups"}, {"frequency_cm-1": 404, "symmetry": "Au", "relative_intensity": 11, "raman_active": false, "kinetic_energy": "F 82%, As 17%", "motion": "bends AsF₆ groups"}, {"frequency_cm-1": 405, "symmetry": "Ag", "relative_intensity": null, "raman_active": true, "kinetic_energy": "F 66%, As 26%", "motion": "bends AsF₆ groups"}, {"frequency_cm-1": 415, "symmetry": "Ag", "relative_intensity": null, "raman_active": true, "kinetic_energy": "F 73%, As 24%", "motion": "bends AsF₆ groups"}, {"frequency_cm-1": 544, "symmetry": "Ag", "relative_intensity": null, "raman_active": true, "kinetic_energy": "F 100%", "motion": "stretches As–F antisymmetrically"}, {"frequency_cm-1": 571, "symmetry": "Au", "relative_intensity": 3, "raman_active": false, "kinetic_energy": "F 99%", "motion": "stretches As–F antisymmetrically"}, {"frequency_cm-1": 582, "symmetry": "Au", "relative_intensity": 0, "raman_active": false, "kinetic_energy": "F 99%", "motion": "stretches As–F antisymmetrically"}, {"frequency_cm-1": 585, "symmetry": "Ag", "relative_intensity": null, "raman_active": true, "kinetic_energy": "F 100%", "motion": "stretches As–F antisymmetrically"}, {"frequency_cm-1": 650, "symmetry": "Au", "relative_intensity": 97, "raman_active": false, "kinetic_energy": "F 75%, As 25%", "motion": "stretches As–F antisymmetrically"}, {"frequency_cm-1": 655, "symmetry": "Au", "relative_intensity": 100, "raman_active": false, "kinetic_energy": "F 74%, As 26%", "motion": "stretches As–F antisymmetrically"}, {"frequency_cm-1": 655, "symmetry": "Ag", "relative_intensity": null, "raman_active": true, "kinetic_energy": "F 72%, As 28%", "motion": "stretches As–F antisymmetrically"}, {"frequency_cm-1": 669, "symmetry": "Ag", "relative_intensity": null, "raman_active": true, "kinetic_energy": "F 69%, As 30%", "motion": "stretches As–F antisymmetrically"}, {"frequency_cm-1": 686, "symmetry": "Au", "relative_intensity": 4, "raman_active": false, "kinetic_energy": "F 98%", "motion": "stretches As–F"}, {"frequency_cm-1": 689, "symmetry": "Ag", "relative_intensity": null, "raman_active": true, "kinetic_energy": "F 99%", "motion": "stretches As–F symmetrically"}, {"frequency_cm-1": 744, "symmetry": "Au", "relative_intensity": 65, "raman_active": false, "kinetic_energy": "F 73%, As 27%", "motion": "stretches As–F antisymmetrically"}, {"frequency_cm-1": 757, "symmetry": "Ag", "relative_intensity": null, "raman_active": true, "kinetic_energy": "F 70%, As 29%", "motion": "stretches As–F antisymmetrically"}]}, "ground_state": {"method": "r²SCAN", "program": "dft", "energy_above_hull_meV_per_atom": 4, "magnetic_order": "none"}, "notes_on_the_results": {"notes": ["The second strongest line, at 650 cm⁻¹, is 97% as strong as the strongest, so a small error could make them change places.", "The Born charges, as means over directions and each element's atoms, are 2.47 for Ca, 4.02 for As and −0.93 for F. A line's dipole needn't follow from the mean Born charges, since their principal values run from −1.62 to −0.59 for F."]}, "run_times": {"this_property": ["r²SCAN DFPT Γ-point phonons, permittivity and Born charges with their ground state (18 atoms, 45 k-points, further k-points of its own for the field's response): 75 s on 16 vCPUs (Intel Xeon)."]}}